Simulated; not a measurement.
{"reaction": "MoH(O)2F + SiH4 → MoH2(O)2 + SiH3F", "what": "Exchange of ligands in the gas: F on Mo changes places with H on the Si of SiH4.", "about": "One reaction of two uncharged molecules in the gas. The first is a precursor for atomic layer or chemical vapour deposition, a fragment of one or the product of its earlier exchanges, and the other a co-reactant, etchant, by-product or radical that it may meet. Such reactions run where doses overlap, and are only analogues of those on a surface. The reaction was listed by rule, so the same pair may react faster in another way, and its molecules may never have been made. Each is taken as a monomer, though some, such as BH3 and many of Al's, dimerise. Formulas show which atoms are joined, and no multiple bonds.", "method": {"program": "PySCF 2.15.1, in Gaussian basis sets with density fitting. Elements beyond Kr have scalar-relativistic core potentials, and lighter ones no relativity.", "search": "The learned potential OrbMol-v2 searched each molecule's shapes, conformers and spins. It sought the path from random guesses with the bonds half made, and by drawing the free molecules together, and followed each saddle down on both sides. Isomers of one complex are taken to interconvert freely.", "structures": "The lowest few forms of each molecule and the lowest path's saddles were relaxed in ωB97X-D3(BJ), in def2-TZVP with def2-SVP on C and H. So were that path's intermediates, and the reactants' complex and the deepest one where the potential binds them by over 34 kJ/mol, in one whole spin. That functional also gave the harmonic vibrations (by finite differences), the dipoles, the Mayer bond orders and the Hirshfeld charges, whose free atoms are spherical, spin-restricted Hartree–Fock ones.", "energies": "Single points on those structures in def2-TZVPD, with no counterpoise correction. ωB97M-V is the main method, and each molecule has the spin that is lowest in it. Open shells are unrestricted, and so is a singlet saddle, pair's complex or molecule with a partly filled d shell, where ωB97X-D3(BJ) finds that lower. Those states were tested for stability only in that functional, from which the others start. The d⁰ molecules of Cr, Ru and Os were tested too, unless a doubt says otherwise, but are taken as open shells only where all four functionals prefer that by 8 kJ/mol or more, since exact exchange favours it. Other singlet molecules are restricted and untested. r²SCAN has no exact exchange, and usually puts barriers too low. Spin–orbit coupling is left out, but for the levels of free O, OH and halogen atoms, which are from separate first-order PBE0 runs in our DFT code.", "CCSD(T)": "On restricted Hartree–Fock orbitals with a frozen core, in def2-TZVPP, plus MP2's change on going to def2-QZVPP. It isn't extrapolated to a complete basis. Transition metals' outer s and p shells, and the d shells of Ga to Br and In to I, are correlated in these valence bases with no counterpoise correction, which overbinds their saddles and complexes (by up to 26 kJ/mol, or 39%, in a few tests in MP2).", "thermal_terms": "Ideal gases at 1 bar, of rigid rotors with unscaled harmonic vibrations, each in one conformer. The entropy of modes under about 100 cm⁻¹ is damped by Grimme's formula. All the methods share these terms.", "rates": "Transition-state theory from the free reactants over each saddle, with Eckart's tunnelling. That is in series with their meeting, as hard spheres 5 Å across, and with the products' parting, by detailed balance with such a meeting (or for a single product, with its falling apart at kT/h). They're forward rates, in the limit of high pressure, with any complex in a steady state. An error of 10 kJ/mol changes one eightfold at 300 °C. The shared entropies' error can be tenfold too, and isn't in the spread."}, "known_errors": ["Against measurements on small molecules, ωB97M-V missed three of our five marks. Its reaction enthalpies are off by 7 kJ/mol on average (8%) in 27 cases with no transition metal, which passed, and by 20 (24%) in 14 with one, which missed. Its 16 rates of abstraction are off threefold on average, which passed. Its 12 other rates are off twentyfold, and their changes between like cases by 106%, which missed. The worst are its only two of transition metals: Ti(NMe2)4 with NH3 is ten million times too slow, for no known reason, and Fe(CO)4 with H2, which changes spin, 20,000 times too fast. Its 20 activation energies are off by 7 kJ/mol (42%), which missed. In that order CCSD(T), which lacks that Ti case, is off by 6%, 16%, elevenfold, eightfold and 21%. Four more cases have no calculated rate. Nearly all the rates are of silanes and germanes, and none is of Mo, W, Ru, Rh or Ir, nor of an exchange between centres, a silylation, an addition to an oxo or a transfer of O.", "In 47 random cases with a rate, most of them small, a separate search from other random starts gave one over ten times higher in 1 (2%), by 300,000 times, and over ten times lower in 2.", "DFT refines only the potential's lowest saddle for a stage, unless that fails. "], "molecules": {"MoH(O)2F": {"spin": "singlet", "reacting_bonds": ["Mo–F 1.85 Å, order 0.82"], "charges_e": ["Mo +0.97"], "dipole_D": 1.45, "symmetry_number": 1}, "SiH4": {"spin": "singlet", "reacting_bonds": ["Si–H 1.48 Å, order 0.96"], "charges_e": ["Si +0.29"], "dipole_D": 0.0, "symmetry_number": 12}, "MoH2(O)2": {"spin": "singlet", "reacting_bonds": ["Mo–H 1.72 Å, order 0.94"], "charges_e": ["Mo +0.86"], "dipole_D": 2.39, "symmetry_number": 2}, "SiH3F": {"spin": "singlet", "reacting_bonds": ["Si–F 1.61 Å, order 1.06"], "charges_e": ["Si +0.43"], "dipole_D": 1.32, "symmetry_number": 3}}, "reaction_enthalpy_at_298_K_kJ_mol": {"ωB97M-V": 25.8, "PW6B95-D3(BJ)": 28.7, "PBE0-D3(BJ)": 32.4, "r²SCAN-D4": 38.2, "CCSD(T)": 22.9, "range": "15.3 kJ/mol, 52% of their mean size", "signs": "agree"}, "of_which_zero_point_kJ_mol": 1.7, "reaction_entropy_at_298_K_J_mol_K": 6.2, "ωB97M-V_reaction_free_energy_at_1_bar_kJ_mol": {"100 °C": 23.5, "200 °C": 23.0, "300 °C": 22.5, "400 °C": 22.1}, "paths": [{"whole_spin": "singlet", "tries": 192, "path": "The lowest found. A lower one may exist.", "stages": [{"saddle_between": "the reactants' complex and the products' complex, by descents in DFT", "imaginary_mode_cm-1": "320i", "enthalpy_over_the_free_reactants_at_298_K_kJ_mol": {"ωB97M-V": 60.8, "PW6B95-D3(BJ)": 56.5, "PBE0-D3(BJ)": 56.9, "r²SCAN-D4": 60.1, "CCSD(T)": 57.2, "range": "4.3 kJ/mol, 7% of their mean size", "signs": "agree"}, "of_which_zero_point_kJ_mol": 8.3, "entropy_at_298_K_J_mol_K": -144.5, "parting": ["Mo–F 2.05 Å, order 0.36", "Si–H 1.74 Å, order 0.40"], "forming": ["Mo–H 1.82 Å, order 0.56", "Si–F 1.84 Å, order 0.56"], "other_bonds_between_the_two": ["Mo–Si 2.99 Å, order 0.23"], "charge_on_the_first_reactants_atoms_e": -0.05, "structure_Å": "Mo 0.00 0.00 0.00; F -1.28 0.87 1.35; H -0.18 -0.76 -1.49; O 1.04 1.22 -0.46; O 0.74 -1.24 0.84; Si -2.90 0.47 0.57; H -3.13 -0.85 1.19; H -3.67 0.57 -0.70; H -1.72 -0.06 -0.59; H -3.44 1.61 1.36"}], "lowest_complexes_found": [{"what": "the products' complex", "enthalpy_over_the_free_reactants_at_298_K_kJ_mol": {"ωB97M-V": -3.8, "PW6B95-D3(BJ)": -0.7, "PBE0-D3(BJ)": 4.5, "r²SCAN-D4": 7.5, "range": "11.3 kJ/mol, of values near zero", "signs": "differ"}, "entropy_at_298_K_J_mol_K": -121.6, "parting": ["Mo–F 2.42 Å, order 0.14", "Si–H 2.82 Å, order 0.00"], "forming": ["Mo–H 1.72 Å, order 0.92", "Si–F 1.65 Å, order 0.87"], "charge_on_the_first_reactants_atoms_e": -0.15}]}], "rates": {"°C": [100, 200, 300, 400], "log10_rate_constant_cm3_per_molecule_and_s": {"ωB97M-V": [-22.5, -20.5, -19.2, -18.3], "PW6B95-D3(BJ)": [-21.9, -20.1, -18.9, -18.0], "PBE0-D3(BJ)": [-21.9, -20.1, -18.9, -18.0], "r²SCAN-D4": [-22.4, -20.5, -19.2, -18.3], "CCSD(T)": [-22.0, -20.1, -18.9, -18.0], "range": [0.6, 0.4, 0.3, 0.3]}, "ωB97M-V_log10_chance_per_collision": [-13.1, -11.2, -10.0, -9.1], "ωB97M-V_limited_at_300_°C_by": "a saddle", "ωB97M-V_tunnelling_factor_at_the_highest_saddle": [1.1, 1.0, 1.0, 1.0]}, "run_times": ["search over shapes, conformers and spins, with the learned potential OrbMol-v2, 4 runs (5 atoms): 13 to 15 s each on 4 vCPUs (AMD EPYC, Intel Xeon).", "ωB97X-D3(BJ) relaxations and vibrations, and single points in four functionals, in PySCF, 4 runs (5 atoms): 24 to 129 s each on 4 vCPUs (AMD EPYC).", "search for a reaction's path, with the learned potential OrbMol-v2, 2 runs (10 atoms): 165 to 461 s each on 16 vCPUs (AMD EPYC).", "ωB97X-D3(BJ) saddle search and vibrations, and single points in four functionals, in PySCF (10 atoms): 748 s on 8 vCPUs (AMD EPYC).", "ωB97X-D3(BJ) relaxation of a complex, its vibrations, and single points in four functionals, in PySCF (10 atoms): 324 s on 8 vCPUs (AMD EPYC).", "CCSD(T) in a triple-zeta basis, and MP2 in that and a quadruple-zeta one, in PySCF (10 atoms): 902 s on 16 vCPUs (AMD EPYC).", "CCSD(T) in a triple-zeta basis, and MP2 in that and a quadruple-zeta one, in PySCF (5 atoms): 140 s on 8 vCPUs (Intel Xeon).", "CCSD(T) in a triple-zeta basis, and MP2 in that and a quadruple-zeta one, in PySCF, 3 runs (5 atoms): 18 to 125 s each on 4 vCPUs (AMD EPYC)."]}